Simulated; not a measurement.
{"formula": "Sc3TaO7", "space_group": "C222_1", "property": "infrared spectrum", "method": {"name": "r²SCAN, from the harmonic vibrations at Γ and the Born charges", "program": "dft", "known_error": "In our tests of r²SCAN on 200 measured infrared and Raman lines of 41 crystals, half of the frequencies were within 1.6% and nine in ten within 7%, soft ones worst, but no intensity was compared with a measurement."}, "notes": ["By symmetry, the optical modes are 14A, seen in Raman spectra alone; and 18B1 + 15B2 + 16B3, seen in both Raman and infrared spectra.", "Only a few kinds of bond are examined in naming a mode's motion, so it may also stretch others.", "The lines are at their harmonic, transverse frequencies, and a negative one is imaginary. Stability away from Γ wasn't calculated. Intensities are areas, averaged over directions and for a mole of the formula as it's written. A relative one has the largest as 100, and is null where symmetry forbids the line. Brackets give the direction of the field that is absorbed. Only the main shares of the kinetic energy are given.", "The values leave out spin–orbit coupling.", "The remaining notes are on the crystal's structure and ground state.", "In a wide-gap oxide of Ti, V, Nb, Ta, Mo or W, the gap in r²SCAN is typically 0 to 15% below the measured edge of absorption, by our tests."], "caution": "Some of these results are doubtful; see the notes after them.", "structure": {"cell": {"a": 7.227, "b": 10.016, "c": 7.079}, "sites": [["Sc", "4a", 0.0466, 0, 0], ["Sc", "8c", 0.2302, 0.2649, 0.2396], ["Ta", "4a", 0.5034, 0, 0], ["O", "4b", 0, 0.1453, 0.25], ["O", "4b", 0, 0.417, 0.25], ["O", "4b", 0, 0.8743, 0.25], ["O", "8c", 0.1805, 0.367, 0.943], ["O", "8c", 0.2148, 0.3749, 0.5269]], "relaxed_in": "r²SCAN", "starting_structure": "a guess, made by putting other elements into another crystal's structure, and relaxing or resizing it with learned potentials"}, "values": {"infrared_active_lines": 49, "strongest_line_cm-1": null, "as_calculated_for_the_unstable_structure": {"strongest_line_cm-1": 300, "its_intensity_km_per_mol": 1804, "total_intensity_km_per_mol": 13889, "highest_polar_longitudinal_frequency_cm-1": 950, "lines": [{"frequency_cm-1": -59, "symmetry": "B1 (∥ c)", "relative_intensity": 9, "raman_active": true, "kinetic_energy": "Sc 73%, O 23%"}, {"frequency_cm-1": 97, "symmetry": "B1 (∥ c)", "relative_intensity": 8, "raman_active": true, "kinetic_energy": "O 67%, Sc 17%, Ta 16%"}, {"frequency_cm-1": 104, "symmetry": "B2 (∥ b)", "relative_intensity": 3, "raman_active": true, "kinetic_energy": "Sc 60%, O 26%"}, {"frequency_cm-1": 107, "symmetry": "B1 (∥ c)", "relative_intensity": 7, "raman_active": true, "kinetic_energy": "O 48%, Ta 40%"}, {"frequency_cm-1": 112, "symmetry": "A", "relative_intensity": null, "raman_active": true, "kinetic_energy": "Ta 65%, O 29%"}, {"frequency_cm-1": 130, "symmetry": "B1 (∥ c)", "relative_intensity": 0, "raman_active": true, "kinetic_energy": "Ta 60%, Sc 24%, O 16%"}, {"frequency_cm-1": 139, "symmetry": "B2 (∥ b)", "relative_intensity": 1, "raman_active": true, "kinetic_energy": "O 59%, Sc 25%, Ta 16%"}, {"frequency_cm-1": 145, "symmetry": "B3 (∥ a)", "relative_intensity": 1, "raman_active": true, "kinetic_energy": "Sc 61%, Ta 26%"}, {"frequency_cm-1": 163, "symmetry": "A", "relative_intensity": null, "raman_active": true, "kinetic_energy": "Sc 78%, O 16%"}, {"frequency_cm-1": 172, "symmetry": "B1 (∥ c)", "relative_intensity": 0, "raman_active": true, "kinetic_energy": "Sc 83%, O 15%"}, {"frequency_cm-1": 174, "symmetry": "B3 (∥ a)", "relative_intensity": 3, "raman_active": true, "kinetic_energy": "Sc 59%, O 40%"}, {"frequency_cm-1": 184, "symmetry": "B2 (∥ b)", "relative_intensity": 33, "raman_active": true, "kinetic_energy": "Ta 50%, O 36%"}, {"frequency_cm-1": 190, "symmetry": "B1 (∥ c)", "relative_intensity": 4, "raman_active": true, "kinetic_energy": "Sc 87%"}, {"frequency_cm-1": 207, "symmetry": "B3 (∥ a)", "relative_intensity": 25, "raman_active": true, "kinetic_energy": "O 64%, Sc 36%"}, {"frequency_cm-1": 215, "symmetry": "A", "relative_intensity": null, "raman_active": true, "kinetic_energy": "Sc 65%, O 34%"}, {"frequency_cm-1": 222, "symmetry": "B3 (∥ a)", "relative_intensity": 11, "raman_active": true, "kinetic_energy": "O 66%, Sc 33%"}, {"frequency_cm-1": 223, "symmetry": "B1 (∥ c)", "relative_intensity": 7, "raman_active": true, "kinetic_energy": "O 84%"}, {"frequency_cm-1": 227, "symmetry": "B2 (∥ b)", "relative_intensity": 23, "raman_active": true, "kinetic_energy": "O 68%, Sc 31%"}, {"frequency_cm-1": 230, "symmetry": "A", "relative_intensity": null, "raman_active": true, "kinetic_energy": "O 51%, Sc 47%"}, {"frequency_cm-1": 234, "symmetry": "B2 (∥ b)", "relative_intensity": 10, "raman_active": true, "kinetic_energy": "Sc 34%, O 34%, Ta 32%"}, {"frequency_cm-1": 241, "symmetry": "B1 (∥ c)", "relative_intensity": 19, "raman_active": true, "kinetic_energy": "Sc 80%, O 18%"}, {"frequency_cm-1": 258, "symmetry": "B1 (∥ c)", "relative_intensity": 87, "raman_active": true, "kinetic_energy": "O 55%, Sc 37%"}, {"frequency_cm-1": 260, "symmetry": "A", "relative_intensity": null, "raman_active": true, "kinetic_energy": "O 57%, Sc 33%"}, {"frequency_cm-1": 267, "symmetry": "B2 (∥ b)", "relative_intensity": 3, "raman_active": true, "kinetic_energy": "Sc 59%, O 39%"}, {"frequency_cm-1": 271, "symmetry": "B3 (∥ a)", "relative_intensity": 41, "raman_active": true, "kinetic_energy": "O 70%, Sc 30%"}, {"frequency_cm-1": 283, "symmetry": "B1 (∥ c)", "relative_intensity": 13, "raman_active": true, "kinetic_energy": "O 82%, Sc 17%"}, {"frequency_cm-1": 284, "symmetry": "B3 (∥ a)", "relative_intensity": 27, "raman_active": true, "kinetic_energy": "O 63%, Sc 26%"}, {"frequency_cm-1": 300, "symmetry": "B2 (∥ b)", "relative_intensity": 100, "raman_active": true, "kinetic_energy": "O 59%, Sc 40%"}, {"frequency_cm-1": 305, "symmetry": "A", "relative_intensity": null, "raman_active": true, "kinetic_energy": "Sc 78%, O 22%"}, {"frequency_cm-1": 308, "symmetry": "B1 (∥ c)", "relative_intensity": 0, "raman_active": true, "kinetic_energy": "O 84%, Sc 15%"}, {"frequency_cm-1": 316, "symmetry": "A", "relative_intensity": null, "raman_active": true, "kinetic_energy": "O 55%, Sc 45%"}, {"frequency_cm-1": 319, "symmetry": "B3 (∥ a)", "relative_intensity": 14, "raman_active": true, "kinetic_energy": "O 75%, Sc 25%"}, {"frequency_cm-1": 327, "symmetry": "B3 (∥ a)", "relative_intensity": 36, "raman_active": true, "kinetic_energy": "O 94%"}, {"frequency_cm-1": 332, "symmetry": "B3 (∥ a)", "relative_intensity": 13, "raman_active": true, "kinetic_energy": "O 69%, Sc 25%"}, {"frequency_cm-1": 335, "symmetry": "B2 (∥ b)", "relative_intensity": 9, "raman_active": true, "kinetic_energy": "Sc 60%, O 37%"}, {"frequency_cm-1": 343, "symmetry": "A", "relative_intensity": null, "raman_active": true, "kinetic_energy": "O 65%, Sc 21%"}, {"frequency_cm-1": 345, "symmetry": "B1 (∥ c)", "relative_intensity": 3, "raman_active": true, "kinetic_energy": "O 90%"}, {"frequency_cm-1": 354, "symmetry": "B2 (∥ b)", "relative_intensity": 10, "raman_active": true, "kinetic_energy": "Sc 48%, O 45%"}, {"frequency_cm-1": 356, "symmetry": "A", "relative_intensity": null, "raman_active": true, "kinetic_energy": "O 84%, Sc 16%"}, {"frequency_cm-1": 392, "symmetry": "B1 (∥ c)", "relative_intensity": 12, "raman_active": true, "kinetic_energy": "O 97%"}, {"frequency_cm-1": 405, "symmetry": "B2 (∥ b)", "relative_intensity": 2, "raman_active": true, "kinetic_energy": "O 70%, Sc 28%"}, {"frequency_cm-1": 427, "symmetry": "B2 (∥ b)", "relative_intensity": 23, "raman_active": true, "kinetic_energy": "O 65%, Sc 20%"}, {"frequency_cm-1": 429, "symmetry": "B3 (∥ a)", "relative_intensity": 20, "raman_active": true, "kinetic_energy": "O 70%, Sc 29%"}, {"frequency_cm-1": 440, "symmetry": "A", "relative_intensity": null, "raman_active": true, "kinetic_energy": "O 94%"}, {"frequency_cm-1": 461, "symmetry": "B3 (∥ a)", "relative_intensity": 0, "raman_active": true, "kinetic_energy": "O 70%, Sc 23%"}, {"frequency_cm-1": 462, "symmetry": "B2 (∥ b)", "relative_intensity": 5, "raman_active": true, "kinetic_energy": "O 71%, Sc 25%"}, {"frequency_cm-1": 490, "symmetry": "B1 (∥ c)", "relative_intensity": 0, "raman_active": true, "kinetic_energy": "O 98%"}, {"frequency_cm-1": 493, "symmetry": "A", "relative_intensity": null, "raman_active": true, "kinetic_energy": "O 98%"}, {"frequency_cm-1": 495, "symmetry": "B3 (∥ a)", "relative_intensity": 43, "raman_active": true, "kinetic_energy": "O 93%"}, {"frequency_cm-1": 497, "symmetry": "B1 (∥ c)", "relative_intensity": 10, "raman_active": true, "kinetic_energy": "O 97%"}, {"frequency_cm-1": 515, "symmetry": "B2 (∥ b)", "relative_intensity": 2, "raman_active": true, "kinetic_energy": "O 76%, Sc 19%"}, {"frequency_cm-1": 548, "symmetry": "B3 (∥ a)", "relative_intensity": 4, "raman_active": true, "kinetic_energy": "O 93%"}, {"frequency_cm-1": 557, "symmetry": "B1 (∥ c)", "relative_intensity": 33, "raman_active": true, "kinetic_energy": "O 95%", "motion": "stretches Ta–O"}, {"frequency_cm-1": 564, "symmetry": "A", "relative_intensity": null, "raman_active": true, "kinetic_energy": "O 98%"}, {"frequency_cm-1": 602, "symmetry": "A", "relative_intensity": null, "raman_active": true, "kinetic_energy": "O 97%", "motion": "stretches Ta–O"}, {"frequency_cm-1": 622, "symmetry": "B2 (∥ b)", "relative_intensity": 15, "raman_active": true, "kinetic_energy": "O 94%", "motion": "stretches Ta–O"}, {"frequency_cm-1": 671, "symmetry": "B3 (∥ a)", "relative_intensity": 7, "raman_active": true, "kinetic_energy": "O 98%", "motion": "stretches Ta–O"}, {"frequency_cm-1": 735, "symmetry": "B1 (∥ c)", "relative_intensity": 26, "raman_active": true, "kinetic_energy": "O 98%", "motion": "stretches Ta–O"}, {"frequency_cm-1": 736, "symmetry": "B2 (∥ b)", "relative_intensity": 33, "raman_active": true, "kinetic_energy": "O 97%", "motion": "stretches Ta–O"}, {"frequency_cm-1": 752, "symmetry": "B3 (∥ a)", "relative_intensity": 11, "raman_active": true, "kinetic_energy": "O 99%", "motion": "stretches Ta–O"}, {"frequency_cm-1": 779, "symmetry": "B1 (∥ c)", "relative_intensity": 0, "raman_active": true, "kinetic_energy": "O 98%", "motion": "stretches Ta–O"}, {"frequency_cm-1": 851, "symmetry": "A", "relative_intensity": null, "raman_active": true, "kinetic_energy": "O 99%", "motion": "stretches Ta–O"}, {"frequency_cm-1": 948, "symmetry": "B3 (∥ a)", "relative_intensity": 1, "raman_active": true, "kinetic_energy": "O 99%", "motion": "stretches Ta–O"}]}}, "ground_state": {"method": "r²SCAN", "program": "dft", "energy_above_hull_meV_per_atom": 95, "magnetic_order": "none"}, "notes_on_the_results": {"notes": ["The second strongest line, at 258 cm⁻¹, is 87% as strong as the strongest, so a small error could make them change places. No line or strength counts as a value, since the structure is unstable.", "The Born charges, as means over directions and each element's atoms, are 3.95 for Sc, 6.70 for Ta and −2.65 for O. A line's dipole needn't follow from the mean Born charges, since their principal values run from −4.42 to −1.35 for O.", "An imaginary frequency means that in r²SCAN the crystal would distort along that vibration. Moving the atoms along the vibration at 59i cm⁻¹ would lower the space group to P2_1.", "The remaining notes are on the crystal's structure and ground state.", "Learned potentials relaxed some other structures of this formula and put them higher, and DFT didn't calculate them, so one may still be lower."]}, "run_times": {"this_property": ["r²SCAN DFPT Γ-point phonons, permittivity and Born charges with their ground state (22 atoms, 48 k-points, further k-points of its own for the field's response): 62 s on 16 vCPUs (AMD EPYC)."]}}